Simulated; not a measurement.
{"formula": "CaPt4As6", "space_group": "C2/c", "property": "orbital make-up of the electronic states", "method": {"name": "r²SCAN, with Löwdin's projections of the states", "program": "our DFT code", "known_error": "In our tests on 61 crystals, our DFT code and VASP agreed within 0.05 eV on a centre and 1 point on a share nine times in ten, but another choice of orbitals often changes a share by 10 to 60% of itself, and typically moves a centre by 0.1 eV, or by 0.3 for an early metal's d and 0.7 for a metal's p."}, "notes": ["Our DFT code projects the states on free atoms' orbitals, made orthogonal by Löwdin's method, and our own script averages over energy, so counts and shares are approximate.", "A shell's centre is the mean energy of the middle 80% of its filled states, over all its element's atoms, and its marks are the means around their 10% and 90% points. Its count includes its share of the bonds, so a formally empty shell has one too.", "Energies are from the valence-band top, and states are counted down to −12 eV, or −17 for As 4s and As 4p. A shell may have gaps between its marks, so its centre is a mean and needn't be a level. Weight in a distant band can pull a mark far out, and the centre too.", "The shares of the highest filled and the lowest empty state are means over any states that are degenerate with them. Those within 0.3 eV can differ, since a flatter band nearby can outweigh that state.", "The rest of the states lies in shells that aren't named, such as most elements' outer s, or in no orbital, as between the atoms. Most metals' empty p shells aren't projected on, so their neighbours' counts and shares take in part of that weight.", "The empty d shell of Ca is projected on for the shares, and not for the counts.", "The d shell of Ca is wide enough to take in part of the neighbours' states, so its weight in the filled states can be too high.", "These states are calculated without spin–orbit coupling, which would split Pt 5d."], "caution": "The crystal's structure or ground state is in some doubt; see the notes after the results.", "structure": {"cell": {"a": 8.534, "b": 8.362, "c": 12.024, "beta": 91.04}, "sites": [["Ca", "4e", 0, 0.0853, 0.25], ["Pt", "4a", 0, 0, 0], ["Pt", "4b", 0, 0.5, 0], ["Pt", "8f", 0.219, 0.214, 0.7504], ["As", "8f", 0.1168, 0.483, 0.6919], ["As", "8f", 0.1311, 0.2465, 0.9448], ["As", "8f", 0.2473, 0.3696, 0.4427]], "relaxed_in": "r²SCAN", "starting_structure": "a guess, made by putting other elements into another crystal's structure, and relaxing or resizing it with learned potentials"}, "values": {"filled_shells": {"Pt 5d": {"electrons_per_atom": 8.9, "centre_eV": -3.61, "lower_mark_eV": -5.7, "upper_mark_eV": -2.1}, "As 4s": {"electrons_per_atom": 1.7, "centre_eV": -11.21, "lower_mark_eV": -13.3, "upper_mark_eV": -5.3}, "As 4p": {"electrons_per_atom": 3.5, "centre_eV": -3.71, "lower_mark_eV": -7.2, "upper_mark_eV": -0.8}}, "shares_within_0.3_eV_of_the_valence_band_top_percent": {"As 4p": 77, "Pt 5d": 12, "As 4s": 2, "Ca 3d": 1, "the rest": 7}, "shares_within_0.3_eV_of_the_conduction_band_bottom_percent": {"As 4p": 32, "Pt 5d": 24, "As 4s": 13, "Ca 3d": 3, "the rest": 29}, "shares_of_the_highest_filled_state_percent": {"As 4p": 68, "Pt 5d": 13, "As 4s": 3, "the rest": 15}, "shares_of_the_lowest_empty_state_percent": {"As 4p": 31, "Pt 5d": 26, "As 4s": 13, "Ca 3d": 3, "the rest": 28}}, "ground_state": {"method": "r²SCAN", "program": "our DFT code", "energy_above_hull_meV_per_atom": 0, "magnetic_order": "none"}, "notes_on_the_results": {"notes": ["The remaining notes are on the crystal's structure and ground state.", "The ground state's band edges weren't searched for again with spin–orbit coupling, so its gap with that may be too wide.", "In r²SCAN, a gap as narrow as this crystal's is often half the real one, or less."]}, "run_times": {"this_property": ["Our DFT code, r²SCAN single point with density of states, 2 runs (22 atoms, 75 k-points, 500-point k-mesh for the density of states): 1.9 to 2.0 min each on 16 vCPUs (Intel Xeon).", "Of these, the runs added for the analysis of the shells (methods run: r²SCAN) used 31 vCPU-minutes.", "Of these, the runs added for the analysis of the band edges (methods run: r²SCAN) used 30 vCPU-minutes.", "A calculation may also rest on runs that weren't added for it."]}}